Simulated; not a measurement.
{"formula": "Ta5NbRu6", "space_group": "Immm", "property": "Bader charges", "method": {"name": "r²SCAN, with Bader's analysis of the density", "program": "our DFT code", "known_error": "In our tests on over 100 crystals, our DFT code's and VASP's mean charges of an element differed by 0.01 e in the median, and by about 0.3 e at most, in perchlorates, where our DFT code's match a calculation with all the electrons."}, "notes": ["Sites are numbered by element in the order of the structure's list, and are given only where an element's atoms differ by 0.05 e or more.", "A Bader charge is not an oxidation state: in a salt it's usually smaller, and in an alloy it also counts how the atoms share the space.", "Our own script averages the atoms' charges, and gives any maximum of the density on a bond between two like atoms of a non-metal or metalloid to those atoms.", "Electrons between the atoms, as in an electride, count as an atom's unless the density has a maximum there.", "The values leave out spin–orbit coupling."], "structure": {"cell": {"a": 4.323, "b": 6.89, "c": 12.677}, "sites": [["Ta", "2a", 0, 0, 0], ["Ta", "4i", 0, 0, 0.3558], ["Ta", "4j", 0.5, 0, 0.1819], ["Nb", "2d", 0.5, 0, 0.5], ["Ru", "4h", 0, 0.2844, 0.5], ["Ru", "8l", 0, 0.2276, 0.1681]], "relaxed_in": "r²SCAN", "starting_structure": "a guess, made by putting other elements into another crystal's structure, and relaxing or resizing it with learned potentials"}, "values": {"mean_charges_e": {"Ta": 1.23, "Nb": 0.86, "Ru": -1.17}, "charges_of_unlike_sites_e": {"Ta1": 1.32, "Ta2": 1.11, "Ta3": 1.29}, "mean_basin_volumes_Å3": {"Ta": 13.3, "Nb": 14.1, "Ru": 18.0}}, "ground_state": {"method": "r²SCAN", "program": "our DFT code", "energy_above_hull_meV_per_atom": 3, "magnetic_order": "none"}, "run_times": {"this_property": ["Our DFT code, r²SCAN single point with Bader charges (12 atoms, 480 k-points): 15 s on 16 vCPUs (AMD EPYC)."]}}